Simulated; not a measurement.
{"formula": "Ag4HgSi2S7", "space_group": "Cc", "property": "surface energy and band edges", "of": {"face": "(1 0 0)", "terminations": ["HgS, with S at 0.71 Å beneath it as cut", "Ag, with S at 0.94 Å and Ag at 1.12 Å beneath it as cut"]}, "method": {"name": "r²SCAN on a slab", "program": "dft"}, "notes": ["The cut breaks 8.5 Ag–S (2.54 to 2.72 Å) and 2.8 Hg–S (2.49 Å) bonds per nm², for the two new faces together.", "The slab's two sides differ, so its energy and stress are their means, and any pair of numbers is in the order of the terminations.", "The slab is bare and stoichiometric. A learned potential (PET-OMat) chose its cut.", "The values leave out spin–orbit coupling.", "The remaining notes are on the crystal's structure and ground state.", "r²SCAN puts Cu's and Ag's filled d levels too high, so such a compound's gap is typically 0.6 to 1.1 eV too narrow, and can close."], "caution": "Some of these results are doubtful; see the notes after them.", "structure": {"cell": {"a": 17.298, "b": 6.697, "c": 10.551, "beta": 92.41}, "sites": [["Ag", "4a", 0, 0.0954, 0], ["Ag", "4a", 0.0646, 0.2739, 0.3649], ["Ag", "4a", 0.2174, 0.3046, 0.0668], ["Ag", "4a", 0.2758, 0.1708, 0.4532], ["Hg", "4a", 0.4316, 0.1592, 0.1908], ["Si", "4a", 0.1395, 0.1824, 0.7101], ["Si", "4a", 0.3482, 0.3282, 0.7813], ["S", "4a", 0.0545, 0.3259, 0.8217], ["S", "4a", 0.1091, 0.1144, 0.1686], ["S", "4a", 0.1616, 0.3414, 0.5456], ["S", "4a", 0.2436, 0.1739, 0.8443], ["S", "4a", 0.316, 0.3674, 0.2509], ["S", "4a", 0.3888, 0.1913, 0.6142], ["S", "4a", 0.4277, 0.2799, 0.9348]], "relaxed_in": "r²SCAN", "starting_structure": "a guess, made by putting other elements into another crystal's structure, and relaxing or resizing it with learned potentials", "slab": {"atoms": 84, "thickness_A": 25.9, "surface_cell": {"a": 6.7, "b": 10.55, "gamma": 90.0}}}, "values": {"mean_surface_energy_J_per_m2": null, "ionisation_energy_eV": null, "electron_affinity_eV": null}, "ground_state": {"method": "r²SCAN", "program": "dft", "energy_above_hull_meV_per_atom": 3, "magnetic_order": "none"}, "notes_on_the_results": {"notes": ["As cut, the slab has an electric field inside, from a polar cut or from charge that passes between its sides, and it wasn't relaxed. Another termination of this face needn't have one. Such a field tilts a slab's levels, and makes its energy depend on its thickness. So its figures are unreliable, and none is given as a value."], "on_the_method": {"known_error": "None applies, since it gives no value."}}, "run_times": {"this_property": ["The learned potential PET-OMat, first guess at the structure, which DFT may not use (28 atoms): 15 s on 4 vCPUs (AMD EPYC).", "The learned potential PET-OMat, screening and relaxations of candidate slabs, 8 runs: from 13 s (at most 128 atoms) to 14 min (at most 128 atoms, 16 faces) on 16 vCPUs (AMD EPYC), summing to 36 min.", "r²SCAN single point, 29 runs: from 13 s (56 atoms, 9 k-points) to 14 min (168 atoms, 27 k-points, cell with vacuum) on 16 vCPUs, summing to 1.7 h.", "r²SCAN single point, 3 runs (28 atoms): from 23 s (18 k-points) to 48 s (24 k-points) on 4 vCPUs (AMD EPYC), summing to 1.7 min.", "r²SCAN single point, 3 runs (252 atoms, cell with vacuum): from 4.1 min (3 k-points) to 15 min (12 k-points) on 32 vCPUs, summing to 33 min.", "r²SCAN relaxation in a fixed cell, 3 runs (cell with vacuum): from 3.7 min (84 atoms, 4 k-points, 13 steps) to 11 min (140 atoms, 9 k-points, 9 steps) on 16 vCPUs (AMD EPYC), summing to 21 min.", "r²SCAN single point with band energies, 2 runs: 14 s (28 atoms, 30 k-points, bands at 1 k-point) and 13 min (140 atoms, 20 k-points, bands at 14 k-points, cell with vacuum) on 16 vCPUs (AMD EPYC).", "r²SCAN single point with band energies (28 atoms, 15 k-points, bands at 1 k-point): 26 s on 4 vCPUs (AMD EPYC).", "HSE06 single point with band energies (28 atoms, 30 k-points, bands at 2 k-points): 74 s on 32 vCPUs (AMD EPYC).", "Together these used 65 vCPU-hours.", "These runs were for 11 cuts of its faces together."]}}